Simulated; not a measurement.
{"reaction": "HfCpCl3 + HOSiH2OSiH2OH → Hf(OSiH2OSiH2OH)CpCl2 + HCl", "site": "HOSiH2OSiH2OH stands for a pair of neighbouring silanols. The surface is silica.", "what": "Exchange. It was sought as a relay, in which the first OH binds to the molecule's centre and gives its H to the second OH, which gives its own to the ligand.", "abbreviations": {"Cp": "cyclopentadienyl, C5H5"}, "about": "In area-selective deposition, unwanted growth often starts at a few sites or flaws of the surface that should stay bare. This is one first reaction at such a site, of a precursor, a fragment of one, an inhibitor, a co-reactant or a by-product. The second reactant is a small molecule that stands for one site of a surface, and its other groups only cap the bonds that would go on into the solid. It's free in the gas, so it lacks the solid's stiffness, crowding and neighbouring sites, and a cap that bends round and binds can set a value or a trend. Each molecule is taken as a monomer, though some dimerise, as many of Al's do. The entropies and rates are those of two free molecules, so they don't give a chance of sticking to a surface. The reaction was listed by rule, so the same pair may react faster in another way, and its molecules may never have been made. A complex may be held by a cap, and needn't be the lowest. Formulas show which atoms were joined at the start, and no multiple bonds.", "method": {"program": "PySCF 2.15.1, in Gaussian basis sets with density fitting. Elements beyond Kr have scalar-relativistic core potentials, and lighter ones no relativity.", "search": "The learned potential OrbMol-v2 searched each molecule's shapes, conformers and spins. It sought the path from random guesses with the bonds half made, and by drawing the free molecules together, and followed each saddle down on both sides. Isomers of one complex are taken to interconvert freely.", "structures": "The lowest few forms of each molecule and the lowest path's saddles were relaxed in ωB97X-D3(BJ), in def2-TZVP with def2-SVP on C and H. So were that path's intermediates, and the reactants' complex and the deepest one where the potential binds them by over 34 kJ/mol, in one whole spin. That functional also gave the harmonic vibrations (by finite differences), the dipoles, the Mayer bond orders and the Hirshfeld charges, whose free atoms are spherical, spin-restricted Hartree–Fock ones.", "energies": "Single points on those structures in def2-TZVPD, with no counterpoise correction. ωB97M-V is the main method, and each molecule has the spin that is lowest in it. Open shells are unrestricted, and so is a singlet saddle, pair's complex or molecule with a partly filled d shell, where ωB97X-D3(BJ) finds that lower. Those states were tested for stability only in that functional, from which the others start. The d⁰ molecules of Cr, Ru and Os were tested too, unless a doubt says otherwise, but are taken as open shells only where all four functionals prefer that by 8 kJ/mol or more, since exact exchange favours it. Other singlet molecules are restricted and untested. r²SCAN has no exact exchange, and usually puts barriers too low. Spin–orbit coupling is left out, but for the levels of free O, OH and halogen atoms, which are from separate first-order PBE0 runs in our DFT code.", "thermal_terms": "Ideal gases at 1 bar, of rigid rotors with unscaled harmonic vibrations, each in one conformer. The entropy of modes under about 100 cm⁻¹ is damped by Grimme's formula. All the methods share these terms.", "rates": "Transition-state theory from the free reactants over each saddle, with Eckart's tunnelling. That is in series with their meeting, as hard spheres 5 Å across, and with the products' parting, by detailed balance with such a meeting (or for a single product, with its falling apart at kT/h). They're forward rates, in the limit of high pressure, with any complex in a steady state. An error of 10 kJ/mol changes one eightfold at 300 °C. The shared entropies' error can be tenfold too, and isn't in the spread."}, "known_errors": ["Against measurements on small molecules, ωB97M-V missed three of our five marks. Its reaction enthalpies are off by 7 kJ/mol on average (8%) in 27 cases with no transition metal, which passed, and by 20 (24%) in 14 with one, which missed. Its 16 rates of abstraction are off threefold on average, which passed. Its 12 other rates are off twentyfold, and their changes between like cases by 106%, which missed. The worst are its only two of transition metals: Ti(NMe2)4 with NH3 is ten million times too slow, for no known reason, and Fe(CO)4 with H2, which changes spin, 20,000 times too fast. Its 20 activation energies are off by 7 kJ/mol (42%), which missed. In that order CCSD(T), which lacks that Ti case, is off by 6%, 16%, elevenfold, eightfold and 21%. Four more cases have no calculated rate. Nearly all the rates are of silanes and germanes, and none is of Mo, W, Ru, Rh or Ir, nor of an exchange between centres, a silylation, an addition to an oxo or a transfer of O.", "In 47 random cases with a rate, most of them small, a separate search from other random starts gave one over ten times higher in 1 (2%), by 300,000 times, and over ten times lower in 2.", "DFT refines only the potential's lowest saddle for a stage, unless that fails. ", "No site's model was checked against a measurement on a surface. So a small difference between two sites may be chance."], "molecules": {"HfCpCl3": {"spin": "singlet", "reacting_bonds": ["Hf–Cl 2.35 Å, order 1.10"], "charges_e": ["Hf +0.56"], "dipole_D": 4.32, "symmetry_number": 1}, "HOSiH2OSiH2OH": {"spin": "singlet", "reacting_bonds": ["H–O 0.97 Å, order 0.93", "H–O 0.96 Å, order 0.94"], "dipole_D": 2.44, "symmetry_number": 1}, "Hf(OSiH2OSiH2OH)CpCl2": {"search": "This form is from a further search, which drew its ligands' loose donor atoms to the metal. It's 5 kJ/mol under the first search's in ωB97M-V, from which the path was sought.", "spin": "singlet", "reacting_bonds": ["Hf–O 1.97 Å, order 0.94", "H–O 0.97 Å, order 0.88"], "charges_e": ["Hf +0.62"], "dipole_D": 5.23, "symmetry_number": 1}, "HCl": {"spin": "singlet", "reacting_bonds": ["H–Cl 1.28 Å, order 0.99"], "dipole_D": 1.26, "symmetry_number": 1}}, "reaction_enthalpy_at_298_K_kJ_mol": {"ωB97M-V": -25.5, "PW6B95-D3(BJ)": -23.7, "PBE0-D3(BJ)": -14.3, "r²SCAN-D4": -18.6, "range": "11.2 kJ/mol, 55% of their mean size", "signs": "agree"}, "of_which_zero_point_kJ_mol": -8.0, "reaction_entropy_at_298_K_J_mol_K": -71.1, "ωB97M-V_reaction_free_energy_at_1_bar_kJ_mol": {"100 °C": 1.2, "200 °C": 8.3, "300 °C": 15.5, "400 °C": 22.5}, "paths": [{"whole_spin": "singlet", "tries": 216, "path": "The lowest found. A lower one may exist.", "stages": [{"saddle_between": "the reactants' complex and the products' complex, by descents on the potential, whose saddle is like this one", "imaginary_mode_cm-1": "342i", "enthalpy_over_the_free_reactants_at_298_K_kJ_mol": {"ωB97M-V": -4.1, "PW6B95-D3(BJ)": 0.2, "PBE0-D3(BJ)": -7.2, "r²SCAN-D4": -12.1, "range": "12.3 kJ/mol, of values near zero", "signs": "too near zero to tell"}, "of_which_zero_point_kJ_mol": -4.8, "entropy_at_298_K_J_mol_K": -229.5, "parting": ["Hf–Cl 2.74 Å, order 0.47", "H–O 1.73 Å, order 0.09", "H–O 1.29 Å, order 0.34"], "forming": ["Hf–O 2.04 Å, order 0.73", "H–Cl 1.48 Å, order 0.62", "H–O 1.00 Å, order 0.85"], "charge_on_the_first_reactants_atoms_e": 0.0, "structure_Å": "Hf 0.00 0.00 0.00; C -0.07 -1.71 -1.81; H 0.57 -2.58 -1.69; C -1.40 -1.57 -1.33; H -1.97 -2.33 -0.79; C -1.85 -0.26 -1.64; H -2.81 0.17 -1.37; C -0.79 0.41 -2.31; H -0.81 1.44 -2.66; C 0.30 -0.48 -2.42; H 1.27 -0.26 -2.86; Cl 0.35 -2.29 1.47; Cl 0.02 2.40 0.07; Cl 2.38 -0.10 0.18; O -2.23 -2.15 2.43; H -1.01 -2.37 2.04; Si -2.34 -1.57 4.03; H -3.70 -1.83 4.51; H -1.32 -2.33 4.79; O -2.04 0.02 3.96; Si -1.42 1.00 2.76; H -0.02 1.31 3.13; H -2.27 2.20 2.70; O -1.49 0.11 1.39; H -2.30 -1.35 1.83"}], "lowest_complexes_found": [{"what": "the reactants' complex", "enthalpy_over_the_free_reactants_at_298_K_kJ_mol": {"ωB97M-V": -96.1, "PW6B95-D3(BJ)": -98.2, "PBE0-D3(BJ)": -82.3, "r²SCAN-D4": -81.6, "range": "16.6 kJ/mol, 19% of their mean size", "signs": "agree"}, "entropy_at_298_K_J_mol_K": -233.8, "parting": ["Hf–Cl 2.51 Å, order 0.84", "H–O 0.97 Å, order 0.87", "H–O 0.97 Å, order 0.89"], "forming": ["Hf–O 2.38 Å, order 0.35", "H–Cl 2.45 Å, order 0.03", "H–O 3.00 Å, order 0.00"], "other_bonds_between_the_two": ["Hf–O 2.35 Å, order 0.34"], "charge_on_the_first_reactants_atoms_e": -0.21}]}], "rates": {"°C": [100, 200, 300, 400], "log10_rate_constant_cm3_per_molecule_and_s": {"ωB97M-V": [-17.9, -17.8, -17.8, -17.7], "PW6B95-D3(BJ)": [-18.4, -18.3, -18.2, -18.1], "PBE0-D3(BJ)": [-17.4, -17.5, -17.5, -17.5], "r²SCAN-D4": [-16.7, -16.9, -17.1, -17.1], "range": [1.7, 1.4, 1.1, 1.0]}, "ωB97M-V_log10_chance_per_collision": [-8.3, -8.3, -8.3, -8.2], "ωB97M-V_limited_at_300_°C_by": "a saddle", "ωB97M-V_tunnelling_factor_at_the_highest_saddle": [1.0, 1.0, 1.0, 1.0]}, "doubts": ["Only paths on which the neighbouring OH passes the proton on were sought here, and the direct one may be lower.", "Some of these results are doubtful; see the notes after them."], "notes_on_the_results": {"doubts": ["In the product the new group has bent back and binds the metal again (Hf–O 2.38 Å, order 0.31), which lowers its enthalpy and entropy. A surface may not allow that, unless it's by a neighbouring group of the site itself."]}, "run_times": ["search over shapes, conformers and spins, with the learned potential OrbMol-v2, 4 runs (2 to 23 atoms): 10 to 122 s each on 4 vCPUs (AMD EPYC, Intel Xeon).", "ωB97X-D3(BJ) relaxations and vibrations, and single points in four functionals, in PySCF, 2 runs (11 to 14 atoms): 267 to 1,043 s each on 8 vCPUs (AMD EPYC).", "ωB97X-D3(BJ) relaxations and vibrations, and single points in four functionals, in PySCF, 2 runs (23 atoms): 2,849 to 4,021 s each on 16 vCPUs (AMD EPYC, Intel Xeon).", "ωB97X-D3(BJ) relaxations and vibrations, and single points in four functionals, in PySCF (2 atoms): 8 s on 4 vCPUs (AMD EPYC).", "search for a reaction's path, with the learned potential OrbMol-v2, 2 runs (25 atoms): 835 to 1,295 s each on 16 vCPUs (AMD EPYC).", "ωB97X-D3(BJ) saddle search and vibrations, and single points in four functionals, in PySCF (25 atoms): 3,041 s on 32 vCPUs (Intel Xeon).", "ωB97X-D3(BJ) relaxation of a complex, its vibrations, and single points in four functionals, in PySCF (25 atoms): 2,542 s on 32 vCPUs (AMD EPYC).", "search for forms with a further donor on the metal, with the learned potential OrbMol-v2 (23 atoms): 73 s on 8 vCPUs (Intel Xeon)."]}